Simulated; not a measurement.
{"property": "energy of slip along a plane", "host": "Ta", "host_structure": "bcc", "slip": "slip by 1/2[1 -1 1] on (1 1 0)", "condition": "+2% of biaxial strain", "series": ["The slip by 1/2[1 -1 1] on (1 1 0) in bcc Ta, by biaxial strain"], "definition": "It's the generalised stacking-fault energy: the excess over the perfect crystal, for each unit of area, as the crystal above a plane slips on that below. Its highest value is the unstable fault energy, and isn't a dislocation's Peierls barrier. On the straight path the atoms and the cell relax only along the normal. Its second half mirrors its first. No atom relaxes along the vector, and the plane keeps its smallest cell, so a lower route may exist. The strain lies in the fault's plane, and the crystal is free along the normal.", "method": "r²SCAN, with plane waves and PAW, in a leaning periodic cell of 10 atoms with no vacuum, and one slip plane in its 23 Å. The learned potential PET-MAD mapped 121 shifts, up to 1.0 Å to either side of the straight path, in the unstrained neutral crystal. It found no route over 4% lower, and r²SCAN's top fell by under 2% when it was shaken and freed sideways. The plane waves faded out smoothly about a cutoff of 330 eV, with Gaussian smearing of 0.2 eV, and energies are taken to zero width. It was relaxed on 16×16×2 (generalised) k-points, and its energy is on 29×29×4 (generalised). The DFT code's search for lower electronic states ran on each final structure, and included magnetic ones. PBEsol, RPBE and LDA repeated the highest points as single points on r²SCAN's structures, at 300, 300 and 300 eV. The structures were scaled by 0.993 for PBEsol, 1.010 for RPBE and 0.984 for LDA, which brings the pure host to that functional's own volume. There is no spin–orbit coupling, and no vibration or temperature. Neighbours are listed out to 3.49 Å, or to 1.22 times the nearest one's distance if that is more.", "known_errors": "The energy of slip hasn't been checked against measurements. Cells half as long again moved six curves' tops by 0.3% on average. A search on a wider grid, with about four times the points, found no lower unbroken path for any of 20 curves drawn at random. The effect of strain or of carriers hasn't been checked against measurements.", "geometry_r2SCAN": {"vector_in_the_printed_cells_ang": [0.973, -2.752, 0.0], "its_length_ang": 2.92, "gap_between_the_atomic_planes_ang": 2.287}, "straight_path": {"highest_energy_mJ_per_m2": {"r2SCAN": 789, "PBEsol": 781, "RPBE": 710, "LDA": 788}, "agreement": "The methods agree on the sign. They span 79, or 10% of their mean size.", "its_share_of_the_vector": 0.5, "steepest_slope_r2SCAN_GPa": 8.58, "curve_r2SCAN": {"share_of_the_vector": [0.1, 0.2, 0.3, 0.4, 0.5], "energy_mJ_per_m2": [104, 314, 557, 732, 789], "restoring_stress_GPa": [6.33, 8.41, 7.6, 3.94, 0.0], "expansion_along_the_normal_ang": [0.0, 0.04, 0.1, 0.14, 0.16], "shortest_distance_across_the_plane_ang": ["Ta–Ta 2.77", "Ta–Ta 2.75", "Ta–Ta 2.77", "Ta–Ta 2.81", "Ta–Ta 2.85"]}, "at_the_highest_point_r2SCAN": {"on_the_coarser_mesh_mJ_per_m2": 791, "nearest_inequivalent_atoms": [{"element": "Ta", "height_ang": -3.52, "neighbours_ang": "2 Ta at 2.829, 2 Ta at 2.850, 4 Ta at 2.919, 2 Ta at 3.293, 2 Ta at 3.311, 2 Ta at 3.371", "bader_charge_e": 0.01}, {"element": "Ta", "height_ang": -1.22, "neighbours_ang": "4 Ta at 2.850, 4 Ta at 2.919, 2 Ta at 3.311, 2 Ta at 3.371", "bader_charge_e": -0.02}], "cell_ang": [[2.919, 0.0, 0.0], [-0.973, 2.752, 0.0], [0.487, -1.376, 23.029]], "atoms_ang": ["Ta 0.973 1.376 1.063", "Ta 0.000 0.000 3.348", "Ta 0.973 1.376 5.641", "Ta 0.000 0.000 7.913", "Ta 0.973 1.376 10.211", "Ta -0.487 1.376 12.658", "Ta 1.460 0.000 14.956", "Ta -0.487 1.376 17.227", "Ta 1.460 0.000 19.520", "Ta -0.487 1.376 21.806"]}}, "perfect_crystal_r2SCAN": {"space_group": "Im-3m (229)", "unstrained_cell_to_which_the_indices_refer": {"a_ang": 3.305, "b_ang": 3.305, "c_ang": 3.305, "alpha": 90.0, "beta": 90.0, "gamma": 90.0}, "bulk_modulus_at_fixed_shape_and_sites_GPa": 200, "stress_xx_yy_zz_GPa_tension_positive": [5.1, 4.8, 0.0], "atoms": [{"element": "Ta", "neighbours_ang": "4 Ta at 2.841, 4 Ta at 2.919, 4 Ta at 3.303, 2 Ta at 3.371", "bader_charge_e": 0.0}]}, "run_times": ["r²SCAN relaxation of the perfect crystal, in the DFT code (1 atoms): 18 s on 8 vCPUs (AMD EPYC).", "a search of paths of slip on the learned potential PET-MAD (6 atoms): 18 s on 16 vCPUs (AMD EPYC).", "r²SCAN single points of the perfect crystal, in the DFT code (10 atoms): 97 s on 8 vCPUs (AMD EPYC).", "r²SCAN relaxations and single points along a slip, in the DFT code, 2 runs (10 atoms): 2,001 to 2,850 s each on 16 vCPUs (Intel Xeon).", "PBEsol search for the perfect crystal's volume, in the DFT code (1 atoms): 7 s on 8 vCPUs (AMD EPYC).", "PBEsol single points on r²SCAN's structures, in the DFT code (10 atoms): 192 s on 16 vCPUs (Intel Xeon).", "RPBE search for the perfect crystal's volume, in the DFT code (1 atoms): 6 s on 8 vCPUs (AMD EPYC).", "RPBE single points on r²SCAN's structures, in the DFT code (10 atoms): 204 s on 16 vCPUs (Intel Xeon).", "LDA search for the perfect crystal's volume, in the DFT code (1 atoms): 16 s on 8 vCPUs (Intel Xeon).", "LDA single points on r²SCAN's structures, in the DFT code (10 atoms): 252 s on 16 vCPUs (Intel Xeon)."]}